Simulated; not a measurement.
{"solid": "TaH2", "about": "A crystal that was tested as a rival to conductors in their atomic layer deposition. It may be unstable, or no solid at these temperatures. It was relaxed from a database's structure, with no shaking. No other forms were searched, so this needn't be the lowest or the usual one.", "method": "Plane-wave PAW DFT, with no Hubbard U or spin–orbit coupling. rev-vdW-DF2 made the structures, and the other functionals are single points on those. Each energy had a search for lower electronic states, and is extrapolated to no smearing. optB88-vdW is close kin to rev-vdW-DF2, so their agreement shows little, and RPBE has no dispersion, which leaves layered and molecular crystals strained or unbound. Every functional's thermal terms come from rev-vdW-DF2's harmonic phonons (by phonopy), at a fixed volume, with no electronic, magnetic or configurational entropy. Melting, sublimation and other changes of phase are ignored.", "lab_check": "This sort of solid hasn't been checked against measurements here.", "formation_in_eV_an_atom": {"from": "solid Ta and H₂ as an ideal gas at 1 bar", "static_energy": {"rev-vdW-DF2": -0.105, "r²SCAN+rVV10": -0.131, "optB88-vdW": -0.097, "RPBE": 0.0}, "agreement_on_that": "The methods do not agree on the sign, and range over 0.13 eV an atom, or 157% of their mean.", "enthalpy_at_298_K": {"rev-vdW-DF2": -0.069, "r²SCAN+rVV10": -0.095, "optB88-vdW": -0.061, "RPBE": 0.036}, "free_energy_at_200_°C": {"rev-vdW-DF2": 0.142, "r²SCAN+rVV10": 0.116, "optB88-vdW": 0.149, "RPBE": 0.246}, "free_energy_at_300_°C": {"rev-vdW-DF2": 0.189, "r²SCAN+rVV10": 0.163, "optB88-vdW": 0.196, "RPBE": 0.293}, "free_energy_at_400_°C": {"rev-vdW-DF2": 0.237, "r²SCAN+rVV10": 0.21, "optB88-vdW": 0.244, "RPBE": 0.341}}, "in_rev-vdW-DF2": {"space_group": "Fm-3m (225)", "volume_in_Å³_an_atom": 7.71, "shortest_distances_in_Å": {"H–H": 2.261, "H–Ta": 1.958, "Ta–Ta": 3.197}, "structure": {"cell": {"a_Å": 3.197, "b_Å": 3.197, "c_Å": 3.197, "alpha": 60.0, "beta": 60.0, "gamma": 60.0}, "fractional_positions": "Ta 0.0000 0.0000 0.0000; H 0.7500 0.7500 0.7500; H 0.2500 0.2500 0.2500"}, "phonons": {"atoms_in_the_supercell": 60, "highest_in_cm⁻¹_with_no_LO–TO_splitting": 1416, "zero_point_energy_in_eV_an_atom": 0.161, "entropy_at_298_K_in_J/K_a_mole_of_formula_units": 45.3}}, "run_times": ["rev-vdW-DF2 relaxation of a crystal (3 atoms): 6 s on 16 vCPUs (AMD EPYC).", "rev-vdW-DF2 single point, with a search for lower electronic states (3 atoms): 8 s on 16 vCPUs (AMD EPYC).", "r²SCAN+rVV10 single point, with a search for lower electronic states (3 atoms): 12 s on 16 vCPUs (AMD EPYC).", "optB88-vdW single point, with a search for lower electronic states (3 atoms): 7 s on 16 vCPUs (AMD EPYC).", "RPBE single point, with a search for lower electronic states (3 atoms): 5 s on 16 vCPUs (AMD EPYC).", "rev-vdW-DF2 forces for phonopy's finite displacements, in the DFT code (60 atoms): 50 s on 16 vCPUs (AMD EPYC)."]}